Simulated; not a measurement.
{"formula": "SbSAt", "space_group": "Pnma", "property": "Bader charges", "method": {"name": "r²SCAN+rVV10, with Bader's analysis of the density", "program": "our DFT code", "known_error": "In our tests on over 100 crystals, our DFT code's and VASP's mean charges of an element differed by 0.01 e in the median, and by about 0.3 e at most, in perchlorates, where our DFT code's match a calculation with all the electrons."}, "notes": ["A Bader charge is not an oxidation state: in a salt it's usually smaller, and in an alloy it also counts how the atoms share the space.", "Our own script averages the atoms' charges, and gives any maximum of the density on a bond between two like atoms of a non-metal or metalloid to those atoms.", "The values leave out spin–orbit coupling.", "The remaining notes are on the crystal's structure and ground state.", "Nearly all the compounds of At from which the hull is built are copies of like elements' compounds, so a missing competing phase is likelier than usual.", "Spin–orbit coupling, left out unless a result names it, is strong in At. In our r²SCAN tests it raised four astatides' formation energies by 0.2 eV per At atom, lowered KAtF₄'s by as much, and narrowed the astatides' gaps by up to 0.9 eV.", "The gap in r²SCAN+rVV10 is typically 20 to 30% too narrow, by our tests.", "With spin–orbit coupling a gap in r²SCAN+rVV10 is usually too narrow, so it needn't be nearer the real one than the gap without."], "structure": {"cell": {"a": 8.759, "b": 4.141, "c": 10.37}, "sites": [["Sb", "4c", 0.1155, 0.25, 0.1218], ["S", "4c", 0.3482, 0.25, 0.4556], ["At", "4c", 0.0081, 0.25, 0.6699]], "relaxed_in": "r²SCAN+rVV10", "starting_structure": "a guess, made by putting other elements into another crystal's structure, with its cell estimated from like compounds, by learned potentials and a fit to DFT's volumes"}, "values": {"mean_charges_e": {"Sb": 1.12, "S": -0.82, "At": -0.3}, "mean_basin_volumes_Å3": {"Sb": 23.7, "S": 26.6, "At": 43.6}}, "ground_state": {"method": "r²SCAN+rVV10", "program": "our DFT code", "energy_above_hull_meV_per_atom": 0, "magnetic_order": "none"}, "run_times": {"this_property": ["Our DFT code, r²SCAN+rVV10 single point with Bader charges (12 atoms, 108 k-points): 33 s on 4 vCPUs (Intel Xeon)."]}}